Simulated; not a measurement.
{"formula": "Fr4I3Cl", "space_group": "Cmmm", "property": "orbital make-up of the electronic states", "method": {"name": "r²SCAN+rVV10, with Löwdin's projections of the states", "program": "our DFT code", "known_error": "In our tests on 61 crystals, our DFT code and VASP agreed within 0.05 eV on a centre and 1 point on a share nine times in ten, but another choice of orbitals often changes a share by 10 to 60% of itself, and typically moves a centre by 0.1 eV, or by 0.3 for an early metal's d and 0.7 for a metal's p."}, "notes": ["Our DFT code projects the states on free atoms' orbitals, made orthogonal by Löwdin's method, and our own script averages over energy, so counts and shares are approximate.", "A shell's centre is the mean energy of the middle 80% of its filled states, over all its element's atoms, and its marks are the means around their 10% and 90% points. Its count includes its share of the bonds, so a formally empty shell has one too.", "Energies are from the valence-band top, and states are counted down to −17 eV. A shell may have gaps between its marks, so its centre is a mean and needn't be a level. Weight in a distant band can pull a mark far out, and the centre too.", "The shares of the highest filled and the lowest empty state are means over any states that are degenerate with them. Those within 0.3 eV can differ, since a flatter band nearby can outweigh that state.", "These states are calculated without spin–orbit coupling, which would split I 5p.", "The remaining notes are on the crystal's structure and ground state.", "Nearly all the compounds of Fr from which the hull is built are copies of like elements' compounds, so a missing competing phase is likelier than usual.", "The gap of a halide in r²SCAN+rVV10 is typically 25 to 35% too narrow, by our tests.", "With spin–orbit coupling a gap in r²SCAN+rVV10 is usually too narrow, so it needn't be nearer the real one than the gap without."], "caution": "Some of these results are doubtful; see the notes after them.", "structure": {"cell": {"a": 10.821, "b": 15.281, "c": 5.397}, "sites": [["Fr", "4g", 0.2301, 0, 0], ["Fr", "4j", 0, 0.2385, 0.5], ["I", "2c", 0.5, 0, 0.5], ["I", "4e", 0.25, 0.25, 0], ["Cl", "2d", 0, 0, 0.5]], "relaxed_in": "r²SCAN+rVV10", "starting_structure": "a guess, made by putting other elements into another crystal's structure, with its cell estimated from like compounds, by learned potentials and a fit to DFT's volumes"}, "values": {"filled_shells": {"I 5p": {"electrons_per_atom": 5.7, "centre_eV": -0.38, "lower_mark_eV": -0.8, "upper_mark_eV": -0.1}, "Cl 3p": {"electrons_per_atom": 5.8, "centre_eV": -1.08, "lower_mark_eV": -1.2, "upper_mark_eV": -0.9}}, "shares_within_0.3_eV_of_the_valence_band_top_percent": {"I 5p": 94, "Cl 3p": 1, "the rest": 4}, "shares_within_0.3_eV_of_the_conduction_band_bottom_percent": {"I 5p": 2, "the rest": 98}, "shares_of_the_highest_filled_state_percent": {"I 5p": 97, "Cl 3p": 2, "the rest": 2}, "shares_of_the_lowest_empty_state_percent": {"the rest": 100}}, "ground_state": {"method": "r²SCAN+rVV10", "program": "our DFT code", "energy_above_hull_meV_per_atom": 70, "magnetic_order": "none"}, "notes_on_the_results": {"notes": ["The rest of the states lies in shells that aren't named, such as most elements' outer s, or in no orbital, as between the atoms. At the conduction-band bottom it is so large that the named shells are a poor description. Most metals' empty p shells aren't projected on, so their neighbours' counts and shares take in part of that weight."]}, "run_times": {"this_property": ["Our DFT code, r²SCAN+rVV10 single point with density of states (8 atoms, 45 k-points, 539-point k-mesh for the density of states): 40 s on 16 vCPUs (Intel Xeon)."]}}